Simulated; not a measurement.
{"reaction": "MoO2Br2 + Si(OH)3(Si(OH)3) → MoO2(Si(OH)3)Br + SiBr(OH)3", "site": "Si(OH)3(Si(OH)3) stands for an oxygen vacancy, which is an Si–Si bond. The surface is silica.", "what": "Exchange. It breaks Mo–Br and Si–Si, and makes Mo–Si and Si–Br.", "about": "In area-selective deposition, unwanted growth often starts at a few sites or flaws of the surface that should stay bare. This is one first reaction at such a site, of a precursor, a fragment of one, an inhibitor, a co-reactant or a by-product. The second reactant is a small molecule that stands for one site of a surface, and its other groups only cap the bonds that would go on into the solid. It's free in the gas, so it lacks the solid's stiffness, crowding and neighbouring sites, and a cap that bends round and binds can set a value or a trend. Each molecule is taken as a monomer, though some dimerise, as many of Al's do. The entropies and rates are those of two free molecules, so they don't give a chance of sticking to a surface. The reaction was listed by rule, so the same pair may react faster in another way, and its molecules may never have been made. A complex may be held by a cap, and needn't be the lowest. Formulas show which atoms were joined at the start, and no multiple bonds.", "method": {"program": "PySCF 2.15.1, in Gaussian basis sets with density fitting. Elements beyond Kr have scalar-relativistic core potentials, and lighter ones no relativity.", "search": "The learned potential OrbMol-v2 searched each molecule's shapes, conformers and spins. It sought the path from random guesses with the bonds half made, and by drawing the free molecules together, and followed each saddle down on both sides. Isomers of one complex are taken to interconvert freely.", "structures": "The lowest few forms of each molecule and the lowest path's saddles were relaxed in ωB97X-D3(BJ), in def2-TZVP with def2-SVP on C and H. So were that path's intermediates, and the reactants' complex and the deepest one where the potential binds them by over 34 kJ/mol, in one whole spin. That functional also gave the harmonic vibrations (by finite differences), the dipoles, the Mayer bond orders and the Hirshfeld charges, whose free atoms are spherical, spin-restricted Hartree–Fock ones. A structure that is marked as repeated is ωB97X-V's instead, as are its vibrations.", "energies": "Single points on those structures in def2-TZVPD, with no counterpoise correction. ωB97M-V is the main method, and each molecule has the spin that is lowest in it. Open shells are unrestricted, and so is a singlet saddle, pair's complex or molecule with a partly filled d shell, where ωB97X-D3(BJ) finds that lower. Those states were tested for stability only in that functional, from which the others start. The d⁰ molecules of Cr, Ru and Os were tested too, unless a doubt says otherwise, but are taken as open shells only where all four functionals prefer that by 8 kJ/mol or more, since exact exchange favours it. Other singlet molecules are restricted and untested. r²SCAN has no exact exchange, and usually puts barriers too low. Spin–orbit coupling is left out, but for the levels of free O, OH and halogen atoms, which are from separate first-order PBE0 runs in our DFT code.", "CCSD(T)": "On restricted Hartree–Fock orbitals with a frozen core, in def2-TZVPP, plus MP2's change on going to def2-QZVPP. It isn't extrapolated to a complete basis. Transition metals' outer s and p shells, and the d shells of Ga to Br and In to I, are correlated in these valence bases with no counterpoise correction, which overbinds their saddles and complexes (by up to 26 kJ/mol, or 39%, in a few tests in MP2).", "thermal_terms": "Ideal gases at 1 bar, of rigid rotors with unscaled harmonic vibrations, each in one conformer. The entropy of modes under about 100 cm⁻¹ is damped by Grimme's formula. All the methods share these terms.", "rates": "Transition-state theory from the free reactants over each saddle, with Eckart's tunnelling. That is in series with their meeting, as hard spheres 5 Å across, and with the products' parting, by detailed balance with such a meeting (or for a single product, with its falling apart at kT/h). They're forward rates, in the limit of high pressure, with any complex in a steady state. An error of 10 kJ/mol changes one eightfold at 300 °C. The shared entropies' error can be tenfold too, and isn't in the spread."}, "known_errors": ["Against measurements on small molecules, ωB97M-V missed three of our five marks. Its reaction enthalpies are off by 7 kJ/mol on average (8%) in 27 cases with no transition metal, which passed, and by 20 (24%) in 14 with one, which missed. Its 16 rates of abstraction are off threefold on average, which passed. Its 12 other rates are off twentyfold, and their changes between like cases by 106%, which missed. The worst are its only two of transition metals: Ti(NMe2)4 with NH3 is ten million times too slow, for no known reason, and Fe(CO)4 with H2, which changes spin, 20,000 times too fast. Its 20 activation energies are off by 7 kJ/mol (42%), which missed. In that order CCSD(T), which lacks that Ti case, is off by 6%, 16%, elevenfold, eightfold and 21%. Four more cases have no calculated rate. Nearly all the rates are of silanes and germanes, and none is of Mo, W, Ru, Rh or Ir, nor of an exchange between centres, a silylation, an addition to an oxo or a transfer of O.", "In 47 random cases with a rate, most of them small, a separate search from other random starts gave one over ten times higher in 1 (2%), by 300,000 times, and over ten times lower in 2.", "DFT refines only the potential's lowest saddle for a stage, unless that fails. ", "No site's model was checked against a measurement on a surface. So a small difference between two sites may be chance."], "molecules": {"MoO2Br2": {"spin": "singlet", "reacting_bonds": ["Mo–Br 2.38 Å, order 1.03"], "charges_e": ["Mo +0.83"], "dipole_D": 1.25, "symmetry_number": 2}, "Si(OH)3(Si(OH)3)": {"spin": "singlet", "reacting_bonds": ["Si–Si 2.32 Å, order 0.88"], "charges_e": ["Si +0.42"], "dipole_D": 0.12, "symmetry_number": 2}, "MoO2(Si(OH)3)Br": {"spin": "singlet", "reacting_bonds": ["Mo–Si 2.54 Å, order 0.88"], "charges_e": ["Mo +0.74"], "dipole_D": 2.02, "symmetry_number": 1}, "SiBr(OH)3": {"spin": "singlet", "reacting_bonds": ["Si–Br 2.22 Å, order 1.10"], "charges_e": ["Si +0.51"], "dipole_D": 0.59, "symmetry_number": 3}}, "reaction_enthalpy_at_298_K_kJ_mol": {"ωB97M-V": -2.5, "PW6B95-D3(BJ)": 10.6, "PBE0-D3(BJ)": 11.8, "r²SCAN-D4": 17.8, "CCSD(T)": 9.9, "range": "20.3 kJ/mol, 193% of their mean size", "signs": "differ"}, "of_which_zero_point_kJ_mol": -2.9, "reaction_entropy_at_298_K_J_mol_K": 23.3, "ωB97M-V_reaction_free_energy_at_1_bar_kJ_mol": {"100 °C": -10.9, "200 °C": -12.9, "300 °C": -14.9, "400 °C": -16.8}, "paths": [{"whole_spin": "singlet", "tries": 728, "path": "The lowest that one search found. A lower one may exist.", "another_search": "Those tries were in two searches, of which the other gave a path that DFT didn't confirm whole.", "stages": [{"repeated": "So it was repeated in ωB97X-V, which gave any structure and vibrations here.", "saddle_between": "the reactants' complex and the products' complex, by descents on the potential, whose saddle is like this one", "imaginary_mode_cm-1": "104i", "enthalpy_over_the_free_reactants_at_298_K_kJ_mol": {"ωB97M-V": 78.8, "PW6B95-D3(BJ)": 68.6, "PBE0-D3(BJ)": 81.2, "r²SCAN-D4": 81.0, "range": "12.6 kJ/mol, 16% of their mean size", "signs": "agree"}, "of_which_zero_point_kJ_mol": 7.1, "entropy_at_298_K_J_mol_K": -223.4, "parting": ["Mo–Br 2.74 Å, order 0.61", "Si–Si 2.84 Å, order 0.28"], "forming": ["Mo–Si 2.66 Å, order 0.53", "Si–Br 2.66 Å, order 0.42"], "other_bonds_between_the_two": ["Mo–Si 2.86 Å, order 0.41", "Mo–O 2.40 Å, order 0.23"], "charge_on_the_first_reactants_atoms_e": -0.28, "structure_Å": "Mo 0.00 0.00 0.00; Br -0.50 2.68 -0.34; Br 0.97 0.07 -2.25; O 1.16 0.37 1.16; O -0.43 -1.61 0.27; O 0.35 2.41 2.75; H 1.20 2.01 2.53; Si -0.95 1.70 2.10; O -2.20 2.77 2.25; H -2.02 3.66 1.90; O -1.49 0.42 2.98; H -1.74 0.59 3.90; Si -2.60 -0.03 0.56; O -3.08 -1.47 1.07; H -2.45 -2.19 0.95; O -3.74 1.07 0.84; H -3.51 1.84 1.39; O -2.16 -0.03 -1.05; H -2.34 0.78 -1.55"}], "lowest_complexes_found": [{"what": "the products' complex", "enthalpy_over_the_free_reactants_at_298_K_kJ_mol": {"ωB97M-V": -88.0, "PW6B95-D3(BJ)": -74.2, "PBE0-D3(BJ)": -66.6, "r²SCAN-D4": -59.2, "range": "28.8 kJ/mol, 40% of their mean size", "signs": "agree"}, "entropy_at_298_K_J_mol_K": -210.8, "parting": ["Mo–Br 4.87 Å, order 0.00", "Si–Si 3.61 Å, order 0.00"], "forming": ["Mo–Si 2.53 Å, order 0.90", "Si–Br 2.18 Å, order 1.24"], "other_bonds_between_the_two": ["Mo–O 2.44 Å, order 0.25", "Mo–O 2.42 Å, order 0.26"], "charge_on_the_first_reactants_atoms_e": -0.21}, {"what": "the reactants' complex", "enthalpy_over_the_free_reactants_at_298_K_kJ_mol": {"ωB97M-V": -78.4, "PW6B95-D3(BJ)": -74.5, "PBE0-D3(BJ)": -66.0, "r²SCAN-D4": -62.2, "range": "16.2 kJ/mol, 23% of their mean size", "signs": "agree"}, "entropy_at_298_K_J_mol_K": -203.0, "parting": ["Mo–Br 2.53 Å, order 0.80", "Si–Si 2.32 Å, order 0.89"], "forming": ["Mo–Si 3.59 Å, order 0.00", "Si–Br 3.31 Å, order 0.05"], "other_bonds_between_the_two": ["Mo–O 2.37 Å, order 0.24", "Mo–O 2.37 Å, order 0.24"], "charge_on_the_first_reactants_atoms_e": -0.15}, {"what": "an intermediate that of the reacting bonds has only the old Si–Si and the new Si–Br, off the path that was found", "enthalpy_over_the_free_reactants_at_298_K_kJ_mol": {"ωB97M-V": -35.6, "PW6B95-D3(BJ)": -31.1, "PBE0-D3(BJ)": -26.0, "r²SCAN-D4": -25.0, "range": "10.6 kJ/mol, 36% of their mean size", "signs": "agree"}, "entropy_at_298_K_J_mol_K": -216.5, "parting": ["Mo–Br 5.02 Å, order 0.00", "Si–Si 2.29 Å, order 0.88"], "forming": ["Mo–Si 3.61 Å, order 0.00", "Si–Br 2.40 Å, order 0.83"], "other_bonds_between_the_two": ["Mo–O 2.54 Å, order 0.21", "Mo–O 2.06 Å, order 0.53", "Mo–O 2.23 Å, order 0.31"], "charge_on_the_first_reactants_atoms_e": -0.15}]}], "rates": {"caution": "Some of these results are doubtful; see the notes after them.", "°C": [100, 200, 300, 400], "log10_rate_constant_cm3_per_molecule_and_s": {"ωB97M-V": [-29.1, -26.7, -25.0, -23.8], "PW6B95-D3(BJ)": [-27.7, -25.5, -24.1, -23.0], "PBE0-D3(BJ)": [-29.5, -26.9, -25.2, -24.0], "r²SCAN-D4": [-29.4, -26.9, -25.2, -24.0], "range": [1.8, 1.4, 1.1, 1.0]}, "ωB97M-V_log10_chance_per_collision": [-19.5, -17.0, -15.4, -14.3], "ωB97M-V_limited_at_300_°C_by": "a saddle", "ωB97M-V_tunnelling_factor_at_the_highest_saddle": [1.0, 1.0, 1.0, 1.0], "notes_on_the_results": {"caution": ["The other search's path has no rate, and may lie lower, so the real rate may be far higher than the one given."]}}, "doubts": ["Some of these results are doubtful; see the notes after them."], "notes_on_the_results": {"doubts": ["The highest saddle is also held by another of the model's groups (Mo–O 2.40 Å, order 0.23). Unless that is a neighbouring group of the site itself, a surface may not offer it, so the saddle may lie too low.", "In ωB97X-D3(BJ) MoO2(Si(OH)3)Br has a singlet form at least 56 kJ/mol lower, in which a new Si–O bond has formed, so it may not last.", "Only one of the two searches found the lowest saddle on the potential, which isn't the one here, and it found no other near it. So this pair's saddles are easily missed, and a far lower one may exist.", "The other search's path has no rate, and may lie lower, so the real rate may be far higher than the one given."]}, "run_times": ["search over shapes, conformers and spins, with the learned potential OrbMol-v2, 4 runs (5 to 14 atoms): 17 to 56 s each on 4 vCPUs (AMD EPYC, Intel Xeon).", "ωB97X-D3(BJ) relaxations and vibrations, and single points in four functionals, in PySCF, 3 runs (5 to 14 atoms): 205 to 511 s each on 8 vCPUs (AMD EPYC, Intel Xeon).", "ωB97X-D3(BJ) relaxations and vibrations, and single points in four functionals, in PySCF (11 atoms): 1,434 s on 16 vCPUs (AMD EPYC).", "search for a reaction's path, with the learned potential OrbMol-v2, 2 runs (19 atoms): 2,188 to 2,560 s each on 16 vCPUs (AMD EPYC).", "ωB97X-D3(BJ) saddle search and vibrations, and single points in four functionals, in PySCF, 3 runs (19 atoms): 3,299 to 19,381 s each on 32 vCPUs (AMD EPYC).", "ωB97X-V saddle search and vibrations, and single points in four functionals, in PySCF (19 atoms): 5,447 s on 32 vCPUs (AMD EPYC).", "ωB97X-D3(BJ) relaxation of a complex, its vibrations, and single points in four functionals, in PySCF, 5 runs (19 atoms): 3,502 to 5,953 s each on 32 vCPUs (AMD EPYC, Intel Xeon).", "CCSD(T) in a triple-zeta basis, and MP2 in that and a quadruple-zeta one, in PySCF, 2 runs (5 to 8 atoms): 331 to 796 s each on 8 vCPUs (AMD EPYC, Intel Xeon).", "CCSD(T) in a triple-zeta basis, and MP2 in that and a quadruple-zeta one, in PySCF (14 atoms): 1,543 s on 16 vCPUs (AMD EPYC).", "CCSD(T) in a triple-zeta basis, and MP2 in that and a quadruple-zeta one, in PySCF (11 atoms): 2,130 s on 32 vCPUs (AMD EPYC)."]}